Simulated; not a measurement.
{"subject": "Diffusion of Ru along the Σ3 (111)[1-10] symmetric tilt boundary of Mo (bcc)", "series": ["Solutes and the host's own atoms diffusing along the Σ3 (111)[1-10] symmetric tilt boundary of Mo (bcc), in which the moving element changes", "Diffusion of Ru along grain boundaries of Mo (bcc), in which the boundary changes", "Diffusion of Ru along the Σ3 (111)[1-10] symmetric tilt boundary of metals, in which the host changes"], "method": "Plane-wave PAW r²SCAN, at a cutoff of 450 eV, with no spin–orbit coupling, zero-point energy, tunnelling or entropy. The periodic cell has 120 sites and one defect, 8.9 Å from its images. Its size is fixed, as are the atoms at its second boundary, 13.9 Å away. The perfect crystal's cell has 128 sites, and meshes that are about as dense. A learned potential proposed the defect's forms and the hops between them, some of several atoms at once, within about 4.5 Å of the boundary. An optimiser of ours then relaxed on r²SCAN's forces the forms that might be lowest, and the forms and saddles of the lowest routes, aiming at 0.03 eV/Å, on 6 k-points and with a Gaussian smearing of 0.25 eV. Those runs had no spin. Hops in which atoms pass from site to site in a ring round the cell were left out. Each relaxed hop was traced from end to end, in steps that move no atom by more than about 1 Å, so a short one may have no points but its ends and its top. No frequencies were calculated. Each energy is a single point on 30 k-points, with a search for lower electronic states, extrapolated from a smearing of 0.15 eV. There the program solves a few k-points and interpolates to the rest, and the search's trials take a coarser mesh. The other methods are such single points on r²SCAN's deciding structures, on 30 k-points, scaled to their own volume of Mo: PBEsol (360 eV, lengths × 0.9932) and RPBE (360 eV, lengths × 1.008). Lengths, charges and moments are r²SCAN's. A route is a chain of hops that carries Ru on without end, at least partly along the named direction, and its migration barrier is its highest point over that defect's lowest form. A guest and its vacancy or extra atom travel together, within about half the cell's width, so routes on which they part are left out. Each activation energy counts from the lowest state in its own cell, so where the boundary binds the mover it can have a higher one than the crystal and still carry more. An activation energy adds the cost of forming that defect from the lowest state of Ru in the same cell, with the host's atoms taken from or given to the perfect crystal.", "known_errors": "In random cases without a gap, a second search, twice as hard and on another potential, changed the easiest direction's value by 0.03 eV on average (2% of the mean value), and by over 0.1 eV in 4 of 32, and the other direction's by 0.02 eV on average (1% of the mean value), and by over 0.1 eV in 3 of 32. In tests, mostly of metals' grain boundaries, a new search in a cell of about twice the area changed the easiest direction's value by 0.15 eV on average (8% of the mean value), and by over 0.1 eV in 7 of 12, and the other direction's by 0.13 eV on average (6% of the mean value), and by over 0.1 eV in 3 of 11. One ordered boundary or interface at 0 K isn't a real one, which is more disordered and has many routes.", "lab_check": "This sort missed its lab check, of activation energies in metals. Differences between guests in one metal were off by 0.41 eV, or 148% of their measured size. Differences between metals' self-diffusion were off by 0.50 eV, or 54% of their measured size. Most guests' measurements are of the triple product, which includes segregation, and were compared with the route's top over the guest in the perfect crystal. The median of three of our higher-energy boundaries stood for a polycrystal. Each was taken in its easiest direction, though a real polycrystal needs the harder ones too.", "clean_boundary": {"method": "r²SCAN", "crystal": "bcc", "sigma": 3, "disorientation_deg": 60.0, "energy_J_m2": 2.026, "excess_volume_A": 0.26, "work_of_separation_J_m2": 4.41, "roomiest_hole_radius_A": 2.1, "roomiest_hole_radius_in_the_bulk_A": 1.76, "repeat_in_coincidence_cells": 1, "found_by": "A search of 2,861 trials on interatomic potentials, ranked by the learned PET-MAD, varied the grains' slide, the boundary's number of atoms and its repeat, at the crystal's composition. r²SCAN relaxed the lowest candidates, and this is the lowest of those that ended soundly, or the simplest that ties with it. Another form lies within 3% of its energy."}, "in_the_perfect_crystal": [{"defect": "Ru on a site", "searched": {"PET-MAD": {"starts": 5, "forms": 1}, "r²SCAN": {"forms": 1}}, "forms": [{"form": "A", "Ru": {"neighbours_A": {"Mo": [2.74, 2.74, 2.74, 2.74, 2.74, 2.74, 2.74, 2.75, 3.12, 3.12, 3.12, 3.12, 3.12, 3.12]}, "next_atom_beyond_those_A": 4.45, "Voronoi_volume_A3": 15.7, "from_the_nearest_Mo_site_A": 0.0, "Bader_charge_e": -0.86}, "over_the_lowest_form_eV": {"r²SCAN": 0.0}}], "lowest_form_over_the_lowest_state_of_Ru_here_eV": {"r²SCAN": 0.0, "PBEsol": 0.0, "RPBE": 0.0}}, {"defect": "Ru in place of Mo, with one Mo vacancy", "searched": {"PET-MAD": {"starts": 25, "forms": 5, "paths": 10}, "r²SCAN": {"forms": 2, "paths": 2, "further_tops_looked_at": 1}}, "forms": [{"form": "A", "Ru": {"neighbours_A": {"Mo": [2.69, 2.71, 2.72, 2.72, 2.73, 2.73, 2.73, 3.11, 3.12, 3.12, 3.13, 3.13, 3.13]}, "next_atom_beyond_those_A": 4.44, "Voronoi_volume_A3": 17.0, "from_the_nearest_Mo_site_A": 0.01, "Bader_charge_e": -0.82}, "emptiest_Mo_site_before_it_was_emptied": {"neighbours_A": {"Mo": [2.73, 2.73, 2.73, 2.73, 2.73, 2.73, 2.73, 2.73, 3.15, 3.15, 3.15, 3.15, 3.15, 3.15]}, "next_atom_beyond_those_A": 4.46, "Voronoi_volume_A3": 15.6}, "nearest_atom_to_that_site_now_A": 2.69, "Ru_to_that_A": 2.74, "over_the_lowest_form_eV": {"r²SCAN": 0.0}}, {"form": "B", "Ru": {"neighbours_A": {"Mo": [2.69, 2.69, 2.7, 2.7, 2.77, 2.77, 2.77, 2.77, 3.12, 3.12, 3.12, 3.12, 3.18]}, "next_atom_beyond_those_A": 4.39, "Voronoi_volume_A3": 15.9, "from_the_nearest_Mo_site_A": 0.05, "Bader_charge_e": -0.93}, "emptiest_Mo_site_before_it_was_emptied": {"neighbours_A": {"Mo": [2.73, 2.73, 2.73, 2.73, 2.73, 2.73, 2.73, 2.73, 3.15, 3.15, 3.15, 3.15, 3.15, 3.15]}, "next_atom_beyond_those_A": 4.46, "Voronoi_volume_A3": 15.6}, "nearest_atom_to_that_site_now_A": 2.7, "Ru_to_that_A": 3.1, "over_the_lowest_form_eV": {"r²SCAN": 0.2}}], "lowest_form_over_the_lowest_state_of_Ru_here_eV": {"r²SCAN": 2.68, "PBEsol": 2.62, "RPBE": 2.41}, "main_hops": [{"hop": 1, "between_forms": ["A", "A"], "atoms_that_move_A": [["Ru", 2.75]], "Ru_at_the_top": {"neighbours_A": {"Mo": [2.65, 2.65, 2.65, 2.65, 2.65, 2.65]}, "next_atom_beyond_those_A": 3.34, "Voronoi_volume_A3": 19.0, "Bader_charge_e": -0.61}, "top_over_its_two_ends_eV": {"r²SCAN": [1.16, 1.16]}, "top_over_the_lowest_form_eV": {"r²SCAN": 1.16}}, {"hop": 2, "between_forms": ["A", "B"], "atoms_that_move_A": [["Mo", 2.67]], "Mo_at_the_top": {"neighbours_A": {"Mo": [2.62, 2.63, 2.68, 2.69, 2.72], "Ru": [2.64]}, "next_atom_beyond_those_A": 3.24, "Voronoi_volume_A3": 19.2, "Bader_charge_e": 0.22}, "top_over_its_two_ends_eV": {"r²SCAN": [1.24, 1.05]}, "top_over_the_lowest_form_eV": {"r²SCAN": 1.24}}], "lowest_route_in_any_direction": {"hops_in_a_repeat": 5, "repeat_A": 2.74, "highest_hop": 2, "migration_barrier_eV": {"r²SCAN": 1.24, "PBEsol": 1.13, "RPBE": 1.09}}}, {"defect": "Ru as an interstitial, or on a site beside an interstitial Mo atom", "not_calculated": "The learned potential put this defect's forms, and any routes that it found, over 1 eV above another's."}], "at_the_boundary": [{"defect": "Ru on a site", "searched": {"PET-MAD": {"starts": 25, "forms": 9}, "r²SCAN": {"forms": 2}}, "forms": [{"form": "A", "Ru": {"height_A": 1.35, "neighbours_A": {"Mo": [2.44, 2.49, 2.62, 2.62, 2.63, 2.85, 2.93, 2.94, 2.94, 2.96, 3.0]}, "next_atom_beyond_those_A": 4.07, "Voronoi_volume_A3": 15.0, "from_the_nearest_Mo_site_A": 0.15, "Bader_charge_e": -1.03}, "over_the_lowest_form_eV": {"r²SCAN": 0.0}}], "lowest_form_over_the_lowest_state_of_Ru_here_eV": {"r²SCAN": 0.0, "PBEsol": 0.0, "RPBE": 0.0}}, {"defect": "Ru in place of Mo, with one Mo vacancy", "not_calculated": "The learned potential put this defect's forms, and any routes that it found, over 1 eV above another's."}, {"defect": "Ru as an interstitial, or on a site beside an interstitial Mo atom", "searched": {"PET-MAD": {"starts": 211, "forms": 85, "paths": 1003}, "r²SCAN": {"forms": 7, "paths": 6, "further_tops_looked_at": 10}}, "forms": [{"form": "A", "Ru": {"height_A": 2.71, "neighbours_A": {"Mo": [2.31, 2.31, 2.64, 2.64, 2.65, 2.83, 2.83, 2.87, 2.88, 2.93, 2.93]}, "next_atom_beyond_those_A": 3.85, "Voronoi_volume_A3": 13.8, "from_the_nearest_Mo_site_A": 0.8, "Bader_charge_e": -0.97}, "Mo_atom_farthest_off_a_site": {"height_A": 0.4, "neighbours_A": {"Ru": [2.31], "Mo": [2.51, 2.66, 2.66, 2.67, 2.77, 2.8, 2.82, 3.02, 3.03, 3.03]}, "next_atom_beyond_those_A": 3.43, "Voronoi_volume_A3": 14.5, "from_the_nearest_Mo_site_A": 1.53}, "Ru_to_that_A": 2.31, "host_atoms_well_off_their_sites": 4, "over_the_lowest_form_eV": {"r²SCAN": 0.0}}, {"form": "B", "Ru": {"height_A": 2.73, "neighbours_A": {"Mo": [2.67, 2.68, 2.68, 2.9, 2.91, 2.91, 2.95, 3.02, 3.04, 3.08, 3.08, 3.18, 3.21]}, "next_atom_beyond_those_A": 3.63, "Voronoi_volume_A3": 17.6, "from_the_nearest_Mo_site_A": 0.3, "Bader_charge_e": -0.7}, "Mo_atom_farthest_off_a_site": {"height_A": 0.38, "neighbours_A": {"Mo": [2.31, 2.51, 2.64, 2.67, 2.7, 2.76, 2.79, 2.88, 2.99, 3.02, 3.04]}, "next_atom_beyond_those_A": 3.4, "Voronoi_volume_A3": 14.6, "from_the_nearest_Mo_site_A": 1.55}, "Ru_to_that_A": 3.69, "host_atoms_well_off_their_sites": 4, "over_the_lowest_form_eV": {"r²SCAN": 0.83}}], "lowest_form_over_the_lowest_state_of_Ru_here_eV": {"r²SCAN": 0.73, "PBEsol": 0.79, "RPBE": 0.72}, "main_hops": [{"hop": 1, "between_forms": ["A", "B"], "atoms_that_move_A": [["Ru", 2.47], ["Mo", 2.43]], "Ru_at_the_top": {"height_A": 2.66, "neighbours_A": {"Mo": [2.41, 2.56, 2.57, 2.69, 2.73, 2.81, 2.83, 2.9, 3.03]}, "next_atom_beyond_those_A": 3.39, "Voronoi_volume_A3": 16.7, "Bader_charge_e": -0.75}, "top_over_its_two_ends_eV": {"r²SCAN": [1.43, 0.6]}, "top_over_the_lowest_form_eV": {"r²SCAN": 1.43}}, {"hop": 2, "between_forms": ["B", "A"], "atoms_that_move_A": [["Ru", 2.46], ["Mo", 2.43]], "Ru_at_the_top": {"height_A": 2.76, "neighbours_A": {"Mo": [2.42, 2.55, 2.59, 2.7, 2.73, 2.8, 2.82, 2.91, 3.02]}, "next_atom_beyond_those_A": 3.4, "Voronoi_volume_A3": 16.7, "Bader_charge_e": -0.74}, "top_over_its_two_ends_eV": {"r²SCAN": [0.61, 1.43]}, "top_over_the_lowest_form_eV": {"r²SCAN": 1.43}}], "lowest_route_along_[1-10]": {"hops_in_a_repeat": 2, "repeat_A": {"[1-10]": 2.23, "[11-2]": 3.86}, "highest_hop": 2, "migration_barrier_eV": {"r²SCAN": 1.43, "PBEsol": 1.45, "RPBE": 1.31}}, "lowest_route_along_[11-2]": {"hops_in_a_repeat": 2, "repeat_A": {"[1-10]": 2.23, "[11-2]": 3.86}, "highest_hop": 2, "migration_barrier_eV": {"r²SCAN": 1.43, "PBEsol": 1.45, "RPBE": 1.31}}}], "result": {"in the perfect crystal": {"carried_in_r²SCAN_by": "Ru in place of Mo, with one Mo vacancy", "activation_energy_eV": {"r²SCAN": 3.93, "PBEsol": 3.76, "RPBE": 3.5}}, "along [1-10]": {"carried_in_r²SCAN_by": "Ru as an interstitial, or on a site beside an interstitial Mo atom", "activation_energy_eV": {"r²SCAN": 2.17, "PBEsol": 2.24, "RPBE": 2.02}}, "along [11-2]": {"carried_in_r²SCAN_by": "Ru as an interstitial, or on a site beside an interstitial Mo atom", "activation_energy_eV": {"r²SCAN": 2.17, "PBEsol": 2.24, "RPBE": 2.02}}, "segregation_energy_eV_negative_if_bound": {"r²SCAN": -1.17, "PBEsol": -1.12, "RPBE": -1.07}, "easiest_top_over_the_lowest_state_in_the_perfect_crystal_eV": {"r²SCAN": 1.0, "PBEsol": 1.12, "RPBE": 0.95}, "easiest_direction_less_the_perfect_crystal_eV": {"r²SCAN": -1.76, "PBEsol": -1.52, "RPBE": -1.48}, "agreement": "The methods agree on the sign. In r²SCAN, PBEsol and RPBE the activation energy is lower along the boundary. They span 0.28 eV, or 16% of the largest.", "with_the_segregation_energy_counted": {"about": "That difference plus the segregation energy is the change in the activation energy of the flux of Ru, while it's dilute and in equilibrium with the perfect crystal. A strongly bound one soon fills its sites, and then gains less.", "easiest_direction_less_the_perfect_crystal_eV": {"r²SCAN": -2.93, "PBEsol": -2.63, "RPBE": -2.55}, "agreement": "The methods agree on the sign. In r²SCAN, PBEsol and RPBE that flux has a lower activation energy along the boundary. They span 0.38 eV, or 13% of the largest."}, "log10_rates": {"about": "The common logarithm of (kT/h) exp(−E/kT), per second, with that activation energy as E. The prefactor is assumed, and entropies and correlation are left out, so it may be off by a few powers of ten.", "at_100_C": {"easiest direction": {"r²SCAN": -16.4, "PBEsol": -17.4, "RPBE": -14.4, "spread": 3.0}, "perfect crystal": {"r²SCAN": -40.2, "PBEsol": -37.9, "RPBE": -34.4, "spread": 5.8}}, "at_400_C": {"easiest direction": {"r²SCAN": -3.1, "PBEsol": -3.6, "RPBE": -2.0, "spread": 1.6}, "perfect crystal": {"r²SCAN": -16.3, "PBEsol": -15.0, "RPBE": -13.1, "spread": 3.2}}}}, "structures": {"of": "Ru as an interstitial, or on a site beside an interstitial Mo atom, at the boundary, relaxed in r²SCAN", "cell_A": [[8.9117, 0.0, 0.0], [4.4559, 7.7178, 0.0], [0.0, 0.0, 27.8113]], "boundary_at_z_A": 13.91, "symbols": "Mo Mo Mo Mo Mo Mo Mo Mo Mo Mo Mo Mo Mo Mo Mo Mo Mo Mo Mo Mo Mo Mo Mo Mo Mo Mo Mo Mo Mo Mo Mo Mo Mo Mo Mo Mo Mo Mo Mo Mo Mo Mo Mo Mo Mo Mo Mo Mo Mo Mo Mo Mo Mo Mo Mo Mo Mo Mo Mo Mo Mo Mo Mo Mo Mo Mo Mo Mo Mo Mo Mo Mo Mo Mo Mo Mo Mo Mo Mo Mo Mo Mo Mo Mo Mo Mo Mo Mo Mo Mo Mo Mo Mo Mo Mo Mo Mo Mo Mo Mo Mo Mo Mo Mo Mo Mo Mo Mo Mo Mo Mo Mo Mo Mo Mo Mo Mo Mo Mo Mo Ru", "lowest_form_A": [[3.34, 1.93, 0.01], [1.06, 0.78, 1.22], [5.52, 3.34, 1.92], [5.62, 3.09, 25.91], [1.17, 0.51, 26.6], [5.57, 5.79, 0.01], [3.29, 4.64, 1.22], [7.74, 7.2, 1.92], [7.85, 6.95, 25.91], [3.4, 4.37, 26.6], [7.8, 1.93, 0.01], [5.51, 0.78, 1.22], [9.97, 3.34, 1.92], [10.08, 3.09, 25.91], [5.63, 0.51, 26.6], [10.03, 5.79, 0.01], [7.74, 4.64, 1.22], [12.2, 7.2, 1.92], [12.31, 6.95, 25.91], [7.85, 4.37, 26.6], [3.29, 2.06, 2.84], [1.06, 0.76, 3.77], [5.52, 3.34, 4.65], [3.29, 2.05, 5.55], [1.07, 0.75, 6.46], [5.52, 3.32, 7.36], [3.3, 2.03, 8.26], [1.07, 0.74, 9.15], [5.53, 3.31, 10.06], [3.31, 2.03, 10.97], [1.08, 0.73, 11.8], [5.54, 3.3, 12.79], [3.32, 2.02, 13.67], [5.54, 3.28, 15.37], [1.08, 0.73, 14.31], [3.41, 1.96, 16.62], [5.61, 3.13, 17.86], [1.17, 0.54, 18.92], [3.4, 1.84, 19.56], [5.62, 3.12, 20.44], [1.16, 0.53, 21.43], [3.4, 1.82, 22.27], [5.62, 3.1, 23.17], [1.17, 0.53, 24.06], [3.4, 1.8, 24.99], [5.52, 5.92, 2.84], [3.29, 4.62, 3.77], [7.75, 7.2, 4.64], [5.52, 5.9, 5.55], [3.3, 4.61, 6.46], [7.76, 7.18, 7.36], [5.53, 5.89, 8.26], [3.3, 4.6, 9.16], [7.77, 7.17, 10.06], [5.53, 5.87, 10.97], [3.31, 4.59, 11.89], [7.79, 7.14, 12.76], [5.54, 5.86, 13.67], [7.79, 7.12, 15.35], [3.32, 4.57, 14.66], [5.58, 5.71, 16.64], [7.85, 6.99, 17.86], [3.38, 4.42, 18.59], [5.62, 5.68, 19.56], [7.87, 6.96, 20.47], [3.39, 4.39, 21.34], [5.62, 5.66, 22.27], [7.86, 6.95, 23.18], [3.4, 4.38, 24.05], [5.63, 5.66, 24.99], [7.74, 2.06, 2.84], [5.52, 0.76, 3.77], [9.98, 3.34, 4.64], [7.75, 2.05, 5.55], [5.52, 0.75, 6.46], [9.98, 3.33, 7.36], [7.76, 2.03, 8.26], [5.53, 0.75, 9.16], [9.99, 3.32, 10.06], [7.75, 2.03, 10.97], [5.53, 0.73, 11.89], [9.99, 3.33, 12.76], [7.75, 2.02, 13.67], [10.0, 3.28, 15.38], [5.54, 0.71, 14.65], [7.75, 1.96, 16.6], [10.07, 3.16, 17.88], [5.61, 0.56, 18.58], [7.84, 1.84, 19.56], [10.07, 3.14, 20.47], [5.62, 0.54, 21.34], [7.84, 1.82, 22.27], [10.08, 3.11, 23.18], [5.62, 0.53, 24.05], [7.85, 1.8, 24.99], [9.97, 5.92, 2.84], [7.75, 4.62, 3.77], [12.2, 7.2, 4.64], [9.98, 5.9, 5.55], [7.75, 4.61, 6.46], [12.21, 7.18, 7.36], [9.98, 5.89, 8.26], [7.76, 4.6, 9.16], [12.2, 7.17, 10.06], [9.99, 5.88, 10.96], [7.76, 4.59, 11.89], [12.2, 7.14, 12.76], [10.0, 5.86, 13.71], [12.21, 7.13, 15.36], [7.77, 4.57, 14.66], [10.03, 5.78, 16.62], [12.28, 6.98, 17.87], [7.84, 4.41, 18.58], [10.07, 5.7, 19.53], [12.28, 6.96, 20.47], [7.85, 4.39, 21.34], [10.08, 5.67, 22.28], [12.3, 6.95, 23.18], [7.85, 4.38, 24.05], [10.08, 5.66, 24.99], [1.12, 0.63, 16.61]], "top_of_the_easiest_route_A": [[3.34, 1.93, 0.01], [1.06, 0.78, 1.22], [5.52, 3.34, 1.92], [5.62, 3.09, 25.91], [1.17, 0.51, 26.6], [5.57, 5.79, 0.01], [3.29, 4.64, 1.22], [7.74, 7.2, 1.92], [7.85, 6.95, 25.91], [3.4, 4.37, 26.6], [7.8, 1.93, 0.01], [5.51, 0.78, 1.22], [9.97, 3.34, 1.92], [10.08, 3.09, 25.91], [5.63, 0.51, 26.6], [10.03, 5.79, 0.01], [7.74, 4.64, 1.22], [12.2, 7.2, 1.92], [12.31, 6.95, 25.91], [7.85, 4.37, 26.6], [3.29, 2.06, 2.84], [1.06, 0.76, 3.77], [5.51, 3.33, 4.65], [3.29, 2.04, 5.55], [1.06, 0.75, 6.47], [5.52, 3.32, 7.36], [3.29, 2.03, 8.26], [1.06, 0.74, 9.16], [5.51, 3.29, 10.07], [3.29, 2.01, 10.97], [1.07, 0.73, 11.89], [5.49, 3.26, 12.76], [3.32, 2.01, 13.69], [5.56, 3.3, 15.38], [1.08, 0.71, 14.63], [3.39, 1.99, 16.61], [5.64, 3.16, 17.86], [1.18, 0.59, 18.61], [3.43, 1.86, 19.53], [5.59, 3.09, 20.48], [1.18, 0.55, 21.35], [3.4, 1.82, 22.27], [5.62, 3.09, 23.17], [1.17, 0.53, 24.06], [3.4, 1.8, 24.99], [5.51, 5.92, 2.84], [3.29, 4.62, 3.77], [7.74, 7.19, 4.65], [5.52, 5.9, 5.55], [3.29, 4.61, 6.46], [7.74, 7.18, 7.36], [5.52, 5.88, 8.26], [3.29, 4.6, 9.17], [7.74, 7.17, 10.06], [5.51, 5.87, 10.97], [3.28, 4.59, 11.89], [7.76, 7.16, 12.76], [5.49, 5.89, 13.68], [7.7, 7.23, 15.36], [3.32, 4.57, 14.61], [5.6, 5.76, 16.62], [7.8, 7.12, 17.9], [3.42, 4.42, 18.62], [5.6, 5.73, 19.56], [7.86, 6.99, 20.48], [3.39, 4.41, 21.34], [5.62, 5.68, 22.27], [7.85, 6.97, 23.18], [3.4, 4.39, 24.05], [5.63, 5.66, 24.99], [7.74, 2.06, 2.84], [5.52, 0.76, 3.77], [9.97, 3.33, 4.65], [7.74, 2.04, 5.55], [5.52, 0.75, 6.47], [9.97, 3.32, 7.36], [7.74, 2.03, 8.26], [5.52, 0.73, 9.17], [9.98, 3.3, 10.06], [7.74, 2.0, 10.97], [5.52, 0.7, 11.91], [9.99, 3.29, 12.75], [7.74, 1.98, 13.67], [10.03, 3.19, 15.33], [5.54, 0.72, 14.68], [7.84, 2.0, 16.61], [10.1, 3.09, 17.88], [5.64, 0.57, 18.55], [7.84, 1.82, 19.56], [10.1, 3.12, 20.47], [5.62, 0.52, 21.33], [7.85, 1.81, 22.27], [10.09, 3.1, 23.17], [5.63, 0.53, 24.05], [7.85, 1.8, 24.99], [9.97, 5.92, 2.84], [7.74, 4.62, 3.77], [12.2, 7.19, 4.65], [9.97, 5.9, 5.55], [7.74, 4.61, 6.46], [12.2, 7.18, 7.36], [9.97, 5.88, 8.27], [7.74, 4.59, 9.16], [12.2, 7.16, 10.07], [9.98, 5.87, 10.98], [7.75, 4.58, 11.82], [12.2, 7.15, 12.78], [9.98, 5.87, 13.77], [12.28, 7.21, 15.37], [7.68, 4.54, 14.36], [8.43, 4.95, 16.61], [12.4, 7.1, 17.88], [7.78, 4.38, 18.87], [10.08, 5.71, 19.48], [12.31, 6.98, 20.46], [7.85, 4.4, 21.42], [10.09, 5.68, 22.25], [12.31, 6.96, 23.17], [7.86, 4.39, 24.06], [10.09, 5.66, 24.98], [6.32, -2.18, 16.66]]}, "run_times": ["search for forms and paths on the learned potential PET-MAD, 21 runs (120 to 129 atoms): 3 to 1,276 s each on 8 vCPUs (AMD EPYC, Intel Xeon).", "search for forms and paths on the learned potential PET-MAD, 2 runs (119 to 121 atoms): 3,013 to 3,091 s each on 16 vCPUs (Intel Xeon).", "force constants on the learned potential PET-MAD, from which DFT's optimiser starts, 10 runs (120 to 121 atoms): 29 to 81 s each on 8 vCPUs (AMD EPYC, Intel Xeon).", "r²SCAN relaxations of forms, paths and saddles in the DFT code, 15 runs (120 to 121 atoms): 12 to 86 s each on one H100.", "r²SCAN single point, with a search for lower electronic states, in the DFT code, 10 runs (120 to 128 atoms): 34 to 49 s each on one H100.", "PBEsol stresses of the perfect crystal, for its lattice, in the DFT code (1 atoms): 5 s on 16 vCPUs (AMD EPYC).", "PBEsol single point, with a search for lower electronic states, in the DFT code, 8 runs (120 to 128 atoms): 21 to 32 s each on one H100.", "RPBE stresses of the perfect crystal, for its lattice, in the DFT code (1 atoms): 4 s on 16 vCPUs (AMD EPYC).", "RPBE single point, with a search for lower electronic states, in the DFT code, 8 runs (120 to 128 atoms): 18 to 24 s each on one H100.", "r²SCAN single point, with a search for lower electronic states, in the DFT code, 2 runs (120 to 128 atoms): 265 to 537 s each on 16 vCPUs (AMD EPYC).", "r²SCAN relaxations of forms, paths and saddles in the DFT code, 6 runs (127 to 128 atoms): 231 to 1,369 s each on 8 vCPUs (AMD EPYC 9755).", "PBEsol single point, with a search for lower electronic states, in the DFT code (128 atoms): 26 s on one H200.", "RPBE single point, with a search for lower electronic states, in the DFT code (128 atoms): 15 s on one H200."]}